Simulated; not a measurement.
{"formula": "Ra2PBr", "space_group": "R-3m", "property": "orbital make-up of the electronic states", "method": {"name": "r²SCAN+rVV10, with Löwdin's projections of the states", "program": "our DFT code", "known_error": "In our tests on 61 crystals, our DFT code and VASP agreed within 0.05 eV on a centre and 1 point on a share nine times in ten, but another choice of orbitals often changes a share by 10 to 60% of itself, and typically moves a centre by 0.1 eV, or by 0.3 for an early metal's d and 0.7 for a metal's p."}, "notes": ["Our DFT code projects the states on free atoms' orbitals, made orthogonal by Löwdin's method, and our own script averages over energy, so counts and shares are approximate.", "A shell's centre is the mean energy of the middle 80% of its filled states, over all its element's atoms, and its marks are the means around their 10% and 90% points. Its count includes its share of the bonds, so a formally empty shell has one too.", "Energies are from the valence-band top, and states are counted down to −17 eV. A shell may have gaps between its marks, so its centre is a mean and needn't be a level. Weight in a distant band can pull a mark far out, and the centre too.", "The shares of the highest filled and the lowest empty state are means over any states that are degenerate with them. Those within 0.3 eV can differ, since a flatter band nearby can outweigh that state.", "The rest of the states lies in shells that aren't named, such as most elements' outer s, or in no orbital, as between the atoms. Most metals' empty p shells aren't projected on, so their neighbours' counts and shares take in part of that weight.", "The empty d shell of Ra is projected on for the shares, and not for the counts.", "The d shell of Ra is wide enough to take in part of the neighbours' states, so its weight in the filled states can be too high.", "These states are calculated without spin–orbit coupling, which would split Br 4p.", "The remaining notes are on the crystal's structure and ground state.", "Nearly all the compounds of Ra from which the hull is built are copies of like elements' compounds, so a missing competing phase is likelier than usual.", "The gap in r²SCAN+rVV10 is typically 20 to 30% too narrow, by our tests.", "With spin–orbit coupling a gap in r²SCAN+rVV10 is usually too narrow, so it needn't be nearer the real one than the gap without."], "structure": {"cell": {"a": 4.816, "c": 24.081}, "sites": [["Ra", "6c", 0, 0, 0.2615], ["P", "3a", 0, 0, 0], ["Br", "3b", 0, 0, 0.5]], "relaxed_in": "r²SCAN+rVV10", "starting_structure": "a guess, made by putting other elements into another crystal's structure, with its cell estimated from like compounds, by learned potentials and a fit to DFT's volumes"}, "values": {"filled_shells": {"P 3p": {"electrons_per_atom": 5.0, "centre_eV": -0.35, "lower_mark_eV": -1.4, "upper_mark_eV": 0.0}, "Br 4p": {"electrons_per_atom": 5.8, "centre_eV": -4.11, "lower_mark_eV": -4.3, "upper_mark_eV": -3.9}}, "shares_within_0.3_eV_of_the_valence_band_top_percent": {"P 3p": 71, "Ra 6d": 23, "Br 4p": 1, "the rest": 6}, "shares_within_0.3_eV_of_the_conduction_band_bottom_percent": {"Ra 6d": 94, "P 3p": 1, "Br 4p": 1, "the rest": 4}, "shares_of_the_highest_filled_state_percent": {"P 3p": 79, "Ra 6d": 14, "Br 4p": 1, "the rest": 6}, "shares_of_the_lowest_empty_state_percent": {"Ra 6d": 98, "the rest": 2}}, "ground_state": {"method": "r²SCAN+rVV10", "program": "our DFT code", "energy_above_hull_meV_per_atom": 0, "magnetic_order": "none"}, "run_times": {"this_property": ["Our DFT code, r²SCAN+rVV10 single point with density of states, 2 runs (4 atoms, 6×6×6 k-mesh, 14×14×14 k-mesh for the density of states): 12 to 18 s each on 16 vCPUs (Intel Xeon).", "Of these, the runs added for the analysis of the shells (methods run: r²SCAN+rVV10) used 3.2 vCPU-minutes.", "Of these, the runs added for the analysis of the band edges (methods run: r²SCAN+rVV10) used 4.8 vCPU-minutes.", "A calculation may also rest on runs that weren't added for it."]}}